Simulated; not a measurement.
{"formula": "NaSrCmWO6", "space_group": "F-43m", "property": "effective masses", "method": {"name": "r²SCAN without spin–orbit coupling or phonons, as the bare bands' conductivity masses, averaged over each edge's carriers at 300 K", "program": "The DFT code and BoltzTraP2 26.3.1", "known_error": "We have no test on magnets or on bands as narrow as its electrons', whose masses depend strongly on the functional, and whose real carriers often hop as small polarons."}, "notes": ["The distance to the next band is the least at one k-point, among the states within 0.1 eV of the edge.", "The masses are averaged over magnetic domains.", "The moments are held in their order, which a real crystal may have lost at 300 K. Another order, even of nearly the same energy, can halve or double a heavy mass.", "In reality an actinide's 5f bands are much changed by spin–orbit coupling and by correlation, which are left out, so the figures for any edge that is made of them are only a rough guide.", "The remaining notes are on the crystal's structure and ground state.", "Nearly all the compounds of Cm from which the hull is built are copies of like elements' compounds, so a missing competing phase is likelier than usual.", "The gap in r²SCAN is typically 20 to 30% too narrow, by our tests.", "With spin–orbit coupling a gap in r²SCAN is usually too narrow, so it needn't be nearer the real one than the gap without.", "r²SCAN can choose the wrong magnetic order, or give one to a crystal that really has none."], "caution": "The crystal's structure or ground state is in some doubt; see the notes after the results.", "values": {"electron_mass_mₑ": 9.5, "electron_density_of_states_mass_mₑ": 5.4, "effective_density_of_conduction_states_at_300_K_per_cm3": 3.1e+20, "distance_to_the_next_conduction_band_of_its_spin_eV": 0.03, "hole_mass_mₑ": 2.4, "hole_density_of_states_mass_mₑ": 5.7, "effective_density_of_valence_states_at_300_K_per_cm3": 3.4e+20, "distance_to_the_next_valence_band_of_its_spin_eV": 0.0}, "structure": {"cell": {"a": 8.015}, "sites": [["Na", "4a", 0, 0, 0], ["Sr", "4c", 0.25, 0.25, 0.25], ["Cm", "4d", 0.75, 0.75, 0.75], ["W", "4b", 0.5, 0.5, 0.5], ["O", "24f", 0.2632, 0, 0]], "relaxed_in": "r²SCAN", "starting_structure": "a guess, made by putting other elements into another crystal's structure, with its cell estimated from like compounds, by learned potentials and a fit to DFT's volumes"}, "ground_state": {"method": "r²SCAN", "program": "dft", "energy_above_hull_meV_per_atom": 208, "magnetic_order": "antiferromagnetic", "kind_of_order_is_decided_in_this_method": false}, "notes_on_the_results": {"notes": ["Two bands of one spin meet at the valence top, to within 5 meV.", "The magnetic cell is twice as large as the crystal's primitive cell. That folds the bands, so the next band can be the same one, brought from another wavevector.", "The remaining notes are on the crystal's structure and ground state.", "Another structure of this formula, one built by analogy with a form of NaSrNdWO₆, in space group Pnnn, lies 155 meV per atom below the crystal.", "The magnetic order is undecided, since the lowest states are too close to rank with confidence.", "The gap depends on the order: in r²SCAN and on the same k-points, another state, with a net moment of 7.0 μB per formula unit, has a gap that is 0.08 eV narrower."]}, "run_times": {"this_property": ["r²SCAN single point with band energies, 5 runs (20 atoms, 216 k-points, spin-polarised): from 72 s (bands at 30 k-points) to 3.8 min (bands at 162 k-points) on 16 vCPUs (Intel Xeon), summing to 14 min.", "BoltzTraP2, band interpolation and Boltzmann transport (20 atoms, 30 bands, 334 irreducible k-points): 12 s on 4 vCPUs (AMD EPYC).", "Together these used 3.7 vCPU-hours."]}}